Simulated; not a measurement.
{"material": "R-3m LiCoO₂(0001) on Pnnm FeSe₂(001)", "family": "junctions of semiconductors and insulators", "design": {"substrate": "FeSe2", "film": "LiCoO2", "fit": 1}, "method": "One abrupt interface between two stoichiometric slabs in vacuum, at 0 K, with the film strained to the substrate. Indices are on the axes of each space group's standard setting. Each crystal was relaxed beforehand in r²SCAN+rVV10 in VASP. The learned potential PET-MAD ranked its faces and endings, and with D3 chose the arrangement, and but for magnetic metals and some other magnets set the film's thinning and inner displacements and each slab's far face, which DFT holds as they are. r²SCAN+rVV10 in our DFT code (PAW, 480 eV, dipole correction) relaxed up to 6 Å on each side of the interface, and the same atoms of each slab alone, for up to three pairs of endings. The values are those of the pair with the highest work of separation less the cost of its two cuts, which is the potential's less what the bare slabs gain in DFT. Band edges are those of the unstrained bulk crystals in HSE06, plus any spin–orbit shift, lined up by the atoms' potentials in each slab's middle, and followed to the interface along any field there. The spin–orbit shifts of FeSe₂ are from r²SCAN in VASP.", "check_against_measurements": {"summary": "The valence offsets were compared with published measurements on 103 pairs, whatever face was measured, and the conduction offsets on 40, many of them derived from measured gaps. They were 0.91 and 0.93 eV off (root mean square). Half of the valence offsets were within 0.38 eV, but 19 missed by over 1 eV, and the worst by 3.9 eV. Sorted afterwards, those with a face that is said to be made neutral by a partly filled plane, or with a warning of a field, did no better than predicting no change, and those with a gap of over 6 eV were about 1.2 eV off. The work and the dipole are unchecked. About a fifth of the library was added after this comparison: most of its magnets, ordered alloys and semimetals, every crystal of over 24 atoms, and those with Pr, Nd or a noble gas.", "properties": {"valence offset": {"bar": "missed, with a mean error in a change of 0.92 eV, against a bar of 0.35 and 1.76 for predicting no change", "least_change_taken_as_resolved": "0.95 eV"}, "conduction offset": {"bar": "missed, with a mean error in a change of 0.70 eV, against a bar of 0.35 and 1.42 for predicting no change", "least_change_taken_as_resolved": "0.95 eV"}}}, "known_limit": "Our DFT code often warns that a k-mesh, which is shifted off Γ, lacks the crystal's symmetry. For 107 bulk crystals with that warning, the HSE06 gaps were within 0.1 eV of VASP's. Its effect on the slabs is untested.", "warnings": ["LiCoO₂ is taken to have no magnetic order, and so has no spin here, whether or not r²SCAN would give it a moment.", "Nothing tests how far the two crystals would react in time, or whether this interface could be grown. Other faces, endings or oxygen contents can give very different values."], "caution": "Some of these results are doubtful; see the notes after them.", "substrate": {"formula": "FeSe2", "space_group": "Pnnm", "lattice_lengths_A": [4.77, 5.745, 3.572], "face": "(001)", "cells_in_the_ending": 1, "outer_planes_before_relaxing": "FeSe₂, FeSe₂ at 1.8 Å", "on_the_relaxed_bare_face": "each element's outermost atom lies at a depth of 0.0 Å for Se and 0.3 Å for Fe", "hse06_gap_eV": 1.55, "r2scan_rvv10_gap_without_spin_orbit_coupling_eV": 0.79, "spin_orbit_coupling_included": true, "bare_ionisation_energy_eV": 5.61, "bare_electron_affinity_eV": 4.06}, "film": {"formula": "LiCoO2", "space_group": "R-3m", "lattice_lengths_A": [2.803, 2.803, 13.86], "face": "(0001)", "cells_in_the_ending": 2, "outer_planes_before_relaxing": "Li, O₂ at 1.3 Å, Co₂ at 2.3 Å", "on_the_relaxed_bare_face": "each element's outermost atom lies at a depth of 0.0 Å for Li, 0.9 Å for O and 1.9 Å for Co", "note": "The lattice lengths are the unstrained crystal's, and the bare levels the strained film's.", "hse06_gap_eV": 4.24, "r2scan_rvv10_gap_without_spin_orbit_coupling_eV": 1.92, "spin_orbit_coupling_included": false, "bare_ionisation_energy_eV": 4.06, "bare_electron_affinity_eV": -0.18}, "fit": "4 cells of LiCoO₂(0001) on 1 of FeSe₂(001), with [1-100] along [100], in 27.4 Å² and 103 atoms; the film is strained by +2.5% and −1.7% in the plane and −0.2% along its normal", "values": {"valence_offset_eV": -1.13, "conduction_offset_eV": 1.56, "work_of_separation_J_per_m2": 0.71, "shortest_distance_across_A": 2.68, "interface_dipole_eV": -2.68, "alignment": "straddling (type I), with the lower conduction edge in FeSe₂ and the higher valence edge in FeSe₂"}, "standard_errors": {}, "definitions": {"valence_offset_eV": "The film's valence edge less the substrate's.", "conduction_offset_eV": "The film's conduction edge less the substrate's.", "work_of_separation_J_per_m2": "The energy to part the interface into two relaxed slabs, with the film still strained.", "shortest_distance_across_A": "The shortest distance between an atom of the substrate and one of the film.", "interface_dipole_eV": "How far joining raises the film's levels against the substrate's, from where a common vacuum level puts them."}, "search": ["the learned potential PET-MAD, with D3's dispersion, relaxed 32 placings, and has a work of separation of 0.96 J/m² for this one", "FeSe₂ ends, before relaxing and in one cell of its face, in FeSe₂, FeSe₂ at 1.8 Å", "LiCoO₂(0001) is made neutral by a partly filled outer plane, and ends, before relaxing and in 2 cells of its face, in Li, O₂ at 1.3 Å, Co₂ at 2.3 Å"], "other_endings": [], "bonding": "shortest distance across 2.68 Å (Li–Se, the film's atom first); contacts within 1.17 times their covalent radii and 0.7 Å of both atoms' shortest: Li–Se 10.9 per nm² at 2.68–2.86 Å", "structure": {"cell_A": [[4.77, 0.0, 0.0], [0.0, 5.745, 0.0], [0.0, 0.0, 56.0]], "symbols": "Fe Se Se Fe Se Se Fe Se Se Fe Se Se Fe Se Se Fe Se Se Fe Se Se Fe Se Se Fe Se Se Fe Se Se Fe Se Se Fe Se Se Fe Se Se Li O O Co Co O O Li Li O O Co Co O O Li Li O O Co Co O O Li Li O O Co Co O O Li Li O O Co Co O O Li Li O O Co Co O O Li Li O O Co Co O O Li Li O O Co Co O O Li", "substrate_atoms": 39, "positions_from_the_learned_potential_A": [[0.0, 5.74, 7.58], [3.81, 3.68, 7.29], [0.96, 2.06, 7.29], [2.39, 2.87, 9.08], [1.39, 4.96, 9.14], [3.38, 0.78, 9.14], [0.0, 5.74, 10.89], [3.75, 3.62, 10.87], [1.02, 2.13, 10.87], [2.39, 2.87, 12.67], [1.37, 4.99, 12.67], [3.4, 0.75, 12.67], [0.0, 0.0, 14.45], [3.75, 3.62, 14.45], [1.02, 2.12, 14.45], [2.39, 2.87, 16.24], [1.37, 4.99, 16.24], [3.4, 0.75, 16.24], [0.0, 0.0, 18.02], [3.75, 3.62, 18.02], [1.02, 2.12, 18.02], [2.39, 2.87, 19.81], [1.37, 4.99, 19.81], [3.4, 0.75, 19.81], [0.0, 0.0, 21.6], [3.75, 3.62, 21.6], [1.02, 2.12, 21.6], [2.39, 2.87, 23.38], [1.37, 4.99, 23.38], [3.4, 0.75, 23.38], [0.0, 0.0, 25.16], [3.75, 3.62, 25.18], [1.02, 2.13, 25.17], [2.39, 2.88, 26.97], [1.38, 4.97, 26.92], [3.39, 0.78, 26.91], [4.77, 0.0, 28.49], [3.79, 3.71, 28.76], [0.97, 2.04, 28.75], [2.95, 1.79, 48.71], [4.49, 1.79, 47.77], [2.14, 3.23, 47.83], [1.33, 1.79, 46.82], [3.74, 3.23, 46.77], [2.94, 1.79, 45.78], [0.58, 3.23, 45.79], [2.14, 3.23, 44.49], [4.52, 1.79, 44.48], [3.7, 3.23, 43.17], [1.32, 1.79, 43.17], [0.54, 3.23, 42.16], [2.93, 1.79, 42.16], [2.15, 3.23, 41.14], [4.54, 1.79, 41.14], [1.34, 1.79, 39.85], [3.72, 3.23, 39.85], [2.91, 1.79, 38.56], [0.52, 3.23, 38.56], [4.52, 1.79, 37.54], [2.13, 3.23, 37.54], [1.36, 1.79, 36.53], [3.74, 3.23, 36.53], [0.53, 3.23, 35.2], [2.91, 1.8, 35.19], [2.12, 3.22, 33.93], [4.48, 1.79, 33.91], [3.72, 3.23, 32.88], [1.32, 1.79, 32.92], [0.58, 3.23, 31.95], [2.91, 1.79, 31.89], [2.14, 3.2, 30.79], [2.95, 4.66, 48.71], [4.49, 4.66, 47.77], [2.14, 0.35, 47.83], [1.33, 4.66, 46.82], [3.74, 0.36, 46.77], [2.94, 4.66, 45.78], [0.58, 0.36, 45.79], [2.14, 0.35, 44.49], [4.52, 4.66, 44.48], [3.7, 0.35, 43.17], [1.32, 4.66, 43.17], [0.54, 0.35, 42.16], [2.93, 4.66, 42.16], [2.15, 0.36, 41.14], [4.54, 4.66, 41.14], [1.34, 4.66, 39.85], [3.72, 0.35, 39.85], [2.91, 4.66, 38.56], [0.52, 0.35, 38.56], [4.52, 4.66, 37.54], [2.13, 0.35, 37.54], [1.36, 4.66, 36.53], [3.74, 0.36, 36.53], [0.52, 0.36, 35.2], [2.91, 4.67, 35.19], [2.12, 0.36, 33.93], [4.47, 4.66, 33.92], [3.72, 0.35, 32.88], [1.32, 4.66, 32.93], [0.57, 0.34, 31.93], [2.9, 4.67, 31.9], [2.12, 0.39, 30.83]], "relaxed_positions_A": [[0.0, 5.74, 7.58], [3.81, 3.68, 7.29], [0.96, 2.06, 7.29], [2.39, 2.87, 9.08], [1.39, 4.96, 9.14], [3.38, 0.78, 9.14], [0.0, 5.74, 10.89], [3.75, 3.62, 10.87], [1.02, 2.13, 10.87], [2.39, 2.87, 12.67], [1.37, 4.99, 12.67], [3.4, 0.75, 12.67], [0.0, 0.0, 14.45], [3.75, 3.62, 14.45], [1.02, 2.12, 14.45], [2.39, 2.87, 16.24], [1.37, 4.99, 16.24], [3.4, 0.75, 16.24], [0.0, 0.0, 18.02], [3.75, 3.62, 18.02], [1.02, 2.12, 18.02], [2.39, 2.87, 19.81], [1.37, 4.99, 19.81], [3.4, 0.75, 19.81], [0.0, 0.0, 21.6], [3.75, 3.62, 21.6], [1.02, 2.12, 21.6], [2.39, 2.87, 23.38], [1.37, 4.99, 23.38], [3.4, 0.75, 23.38], [0.0, -0.01, 25.14], [3.75, 3.62, 25.17], [1.02, 2.12, 25.17], [2.39, 2.86, 26.97], [1.37, 4.95, 26.89], [3.4, 0.76, 26.89], [4.77, -0.02, 28.46], [3.76, 3.71, 28.78], [1.01, 1.99, 28.78], [2.93, 1.81, 48.73], [4.48, 1.81, 47.79], [2.13, 3.25, 47.85], [1.32, 1.81, 46.84], [3.72, 3.25, 46.79], [2.92, 1.81, 45.8], [0.57, 3.25, 45.81], [2.13, 3.25, 44.51], [4.51, 1.81, 44.5], [3.69, 3.25, 43.19], [1.31, 1.81, 43.19], [0.53, 3.25, 42.18], [2.92, 1.81, 42.18], [2.14, 3.25, 41.16], [4.52, 1.81, 41.16], [1.33, 1.81, 39.87], [3.71, 3.25, 39.87], [2.9, 1.81, 38.58], [0.51, 3.25, 38.58], [4.51, 1.81, 37.56], [2.12, 3.25, 37.56], [1.34, 1.81, 36.55], [3.73, 3.25, 36.55], [0.53, 3.25, 35.25], [2.91, 1.81, 35.24], [2.12, 3.25, 33.97], [4.48, 1.82, 33.95], [3.72, 3.25, 32.92], [1.32, 1.82, 32.95], [0.57, 3.26, 31.99], [2.91, 1.81, 31.94], [2.15, 3.23, 30.87], [2.93, 4.69, 48.73], [4.48, 4.69, 47.79], [2.13, 0.37, 47.85], [1.32, 4.68, 46.84], [3.72, 0.38, 46.79], [2.92, 4.69, 45.8], [0.57, 0.38, 45.81], [2.13, 0.37, 44.51], [4.51, 4.68, 44.5], [3.69, 0.37, 43.19], [1.31, 4.68, 43.19], [0.53, 0.38, 42.18], [2.92, 4.68, 42.18], [2.14, 0.38, 41.16], [4.52, 4.68, 41.16], [1.33, 4.68, 39.87], [3.71, 0.38, 39.87], [2.9, 4.68, 38.58], [0.51, 0.37, 38.58], [4.51, 4.68, 37.56], [2.12, 0.38, 37.56], [1.34, 4.68, 36.55], [3.73, 0.38, 36.55], [0.53, 0.38, 35.25], [2.91, 4.69, 35.24], [2.12, 0.38, 33.97], [4.47, 4.69, 33.96], [3.72, 0.38, 32.93], [1.32, 4.69, 32.96], [0.56, 0.37, 31.97], [2.9, 4.7, 31.94], [2.13, 0.42, 30.89]], "largest_force_eV_per_A": 0.021}, "notes_on_the_results": {"warnings": ["Alone, the slab of FeSe₂ has states deep in its gap, as a face that isn't fully reconstructed does. Its bare levels, the dipole and the work may therefore be far from a real surface's, and so may the line-up where the crystals hardly bond.", "LiCoO₂'s bare levels, and so the dipole, are those of its partly filled plane, and may be far from a real surface's. So may the line-up, where the crystals hardly bond.", "The joined cell has next to no gap in r²SCAN, so the offsets depend on how the states there are filled.", "The comparison with measurements had no search of the whole zone, and took every spin–orbit shift from r²SCAN, so it doesn't test how the edges of FeSe₂ are found here."]}, "run_times": ["structure search with the learned potential PET-MAD and D3 (103 atoms): 143 s on 16 vCPUs (Intel Xeon).", "r²SCAN+rVV10 potentials and edges of a bulk crystal in our DFT code, 2 runs (4 to 6 atoms): 6 s each on 16 vCPUs (AMD EPYC).", "HSE06 band edges of a bulk crystal in our DFT code, 2 runs (4 to 6 atoms): 6 to 12 s each on 16 vCPUs (AMD EPYC).", "r²SCAN+rVV10 relaxation of a slab in our DFT code, 3 runs (39 to 103 atoms): 72 to 366 s each on 16 vCPUs (AMD EPYC, Intel Xeon).", "r²SCAN+rVV10 single point of a slab in our DFT code, 3 runs (39 to 103 atoms): 28 to 165 s each on 16 vCPUs (AMD EPYC).", "HSE06 band edges of FeSe₂, at listed points and over the zone, in our DFT code (6 atoms): 11 s on 16 vCPUs (AMD EPYC).", "HSE06 band edges of LiCoO₂, at listed points and over the zone, in our DFT code (4 atoms): 11 s on 16 vCPUs (AMD EPYC)."]}